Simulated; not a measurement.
{"formula": "PdAu2Ga6", "space_group": "Immm", "property": "Bader charges", "method": {"name": "r²SCAN, with Bader's analysis of the density", "program": "our DFT code", "known_error": "In our tests on over 100 crystals, our DFT code's and VASP's mean charges of an element differed by 0.01 e in the median, and by about 0.3 e at most, in perchlorates, where our DFT code's match a calculation with all the electrons."}, "notes": ["A Bader charge is not an oxidation state: in a salt it's usually smaller, and in an alloy it also counts how the atoms share the space.", "Our own script averages the atoms' charges, and gives any maximum of the density on a bond between two like atoms of a non-metal or metalloid to those atoms.", "Electrons between the atoms, as in an electride, count as an atom's unless the density has a maximum there.", "The values leave out spin–orbit coupling."], "values": {"mean_charges_e": {"Pd": -0.95, "Au": -1.13, "Ga": 0.54}, "mean_basin_volumes_Å3": {"Pd": 20.5, "Au": 24.5, "Ga": 16.0}}, "structure": {"cell": {"a": 4.261, "b": 6.058, "c": 12.808}, "sites": [["Pd", "2a", 0, 0, 0], ["Au", "4i", 0, 0, 0.3338], ["Ga", "4h", 0, 0.2615, 0.5], ["Ga", "8l", 0, 0.244, 0.1624]], "relaxed_in": "r²SCAN", "starting_structure": "a guess, made by putting other elements into another crystal's structure, and relaxing or resizing it with learned potentials"}, "ground_state": {"method": "r²SCAN", "program": "our DFT code", "energy_above_hull_meV_per_atom": 0, "magnetic_order": "none"}, "run_times": {"this_property": ["Our DFT code, r²SCAN single point with Bader charges (9 atoms, 540 k-points): 31 s on 4 vCPUs (AMD EPYC)."]}}